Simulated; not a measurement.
{"series": "Adsorption of SiH3(NiPr2) on hydroxylated HfO₂", "what_changes": "its form and face", "about": "These values are gathered from the members' own records, and the series may have further members that aren't given here. A pair of members is compared in the methods that have both. The methods disagree on it if two put it in opposite orders, each by more than any stated margin, and it's otherwise too close to tell if one is within that margin. Signs are counted likewise. A percentage is null where the mean size is within the margin. Agreement between methods doesn't show that they're right.", "quantities": [{"quantity": "adsorption energy, in eV", "methods_and_checks": ["Plane-wave PAW DFT, with one adsorbate in a periodic slab's cell. A learned potential proposed the poses, r²SCAN+rVV10 relaxed the best, and the other functionals took its lowest structure, which they relaxed again on metals and left as it was elsewhere, so another form may be lower in them. Each value is for the lowest structure found in which the adsorbate stays whole, counted from the clean slab and the free adsorbate, and is negative for binding. A member that reacted in every start, or in effect in its lowest structure, is missing. Reactions weren't searched for and no barrier was calculated, so a member with no remark on a lower product may be only metastable too. Members can also differ in their cell, as each one's coverage shows, and unlike surfaces in their slab's thickness and in how fully they're ended."], "members": [{"member": "hydroxylated monoclinic HfO₂(-111), with 2.3 terminal OH and 2.3 bridging OH per nm²", "note": "0.8 per nm²; Si bonded to the surface's O at 1.72 Å, hydrogen-bonded; its class is unchecked against measurements", "r²SCAN+rVV10": -1.08, "rev-vdW-DF2": -0.75, "RPBE-D3": -0.67, "HSE06-D3": -1.29, "ωB97M-V": -1.01}, {"member": "hydroxylated monoclinic HfO₂(001), with 7.6 bridging OH per nm²", "note": "0.9 per nm²; H bonded to the surface's Hf at 2.00 Å, hydrogen-bonded; its class is unchecked against measurements", "r²SCAN+rVV10": -1.07, "rev-vdW-DF2": -0.79, "RPBE-D3": -0.7, "HSE06-D3": -1.26, "ωB97M-V": -1.08}, {"member": "amorphous HfO₂ with 6.7 OH per nm²", "note": "0.8 per nm²; H bonded to the surface's Hf at 2.35 Å, reaching below the outermost atoms; its class is unchecked against measurements", "r²SCAN+rVV10": -1.02, "rev-vdW-DF2": -0.82, "RPBE-D3": -0.97, "HSE06-D3": -1.21, "ωB97M-V": -1.11}], "agreement": {"margin": 0.05, "all methods": {"on_each_member's_sign": {"agree": 3, "disagree": 0}, "on_each_pair's_order": {"agree": 0, "disagree": 1, "too_close_to_tell": 2}}, "rev-vdW-DF2 against r²SCAN+rVV10": {"on_each_member's_sign": {"agree": 3, "disagree": 0}, "on_each_pair's_order": {"agree": 0, "disagree": 1, "too_close_to_tell": 2}, "mean_difference": 0.27, "mean_absolute_difference_as_percent_of_the_mean_size": 25.6, "mean_absolute_difference_in_changes_between_members_as_percent_of_their_mean_size": null}, "RPBE-D3 against r²SCAN+rVV10": {"on_each_member's_sign": {"agree": 3, "disagree": 0}, "on_each_pair's_order": {"agree": 0, "disagree": 1, "too_close_to_tell": 2}, "mean_difference": 0.277, "mean_absolute_difference_as_percent_of_the_mean_size": 26.2, "mean_absolute_difference_in_changes_between_members_as_percent_of_their_mean_size": null}, "HSE06-D3 against r²SCAN+rVV10": {"on_each_member's_sign": {"agree": 3, "disagree": 0}, "on_each_pair's_order": {"agree": 1, "disagree": 0, "too_close_to_tell": 2}, "mean_difference": -0.197, "mean_absolute_difference_as_percent_of_the_mean_size": 18.6, "mean_absolute_difference_in_changes_between_members_as_percent_of_their_mean_size": null}, "ωB97M-V against r²SCAN+rVV10": {"on_each_member's_sign": {"agree": 3, "disagree": 0}, "on_each_pair's_order": {"agree": 0, "disagree": 1, "too_close_to_tell": 2}, "mean_difference": -0.01, "mean_absolute_difference_as_percent_of_the_mean_size": 5.4, "mean_absolute_difference_in_changes_between_members_as_percent_of_their_mean_size": null}}}]}